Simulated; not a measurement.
{"series": "Diffusion of F as an interstitial along grain boundaries of MoSi2 (C11b)", "what_changes": "the boundary", "about": "These values are gathered from the members' own records, and the series may have further members that aren't given here. A pair of members is compared in the methods that have both. The methods disagree on it if two put it in opposite orders, each by more than any stated margin, and it's otherwise too close to tell if one is within that margin. Signs are counted likewise. A percentage is null where the mean size is within the margin. Agreement between methods doesn't show that they're right.", "quantities": [{"quantity": "migration barrier in the easiest direction, in eV", "methods_and_checks": ["r²SCAN forms and saddles in the DFT code, from a learned potential's search, with the other methods as single points on those structures, scaled to their own lattices. They're at 0 K, with one defect in a small periodic cell. Each migration barrier counts from the lowest state in its own cell, so a boundary that binds the mover can have a higher one than the crystal and still carry more. A migration barrier leaves out the cost of forming the defect. Antisites weren't sought beside a guest, while one of the host's own defects stands for any small group that was found with that atom less or more. Too few measurements could be compared to pass or fail our migration barriers in conducting compounds. The mean error of r²SCAN was 1.56 eV for 3 loosely measured activation energies of guests in films of TiN (205% of their size, with all of ours too high). Such measurements disagree widely, and a film may have open gaps between its grains."], "members": [{"member": "(103)[010] symmetric tilt boundary", "note": "For F as an interstitial, at the boundary: its lowest form also has Si of the clean cell over 0.7 Å from any site, as when the guest pushes an atom aside or takes its place.", "r²SCAN": 0.89, "PBEsol": 0.66, "RPBE": 0.74}, {"member": "(211) twin boundary", "note": "For F as an interstitial, at the boundary: its lowest form also has Si of the clean cell over 0.7 Å from any site, as when the guest pushes an atom aside or takes its place.", "r²SCAN": 1.1, "PBEsol": 1.17, "RPBE": 1.03}, {"member": "(112)[1-10] symmetric tilt boundary", "note": "For F as an interstitial, at the boundary: its lowest form also has Si of the clean cell over 0.7 Å from any site, as when the guest pushes an atom aside or takes its place. Its routes don't pass that form, so its barriers assume equilibrium between the forms, and leaving it may take more. For F as an interstitial, at the boundary: the final single point at its highest point along [11-1] is magnetic, which lowers it by 0.07 eV in r²SCAN, and it wasn't relaxed in that state.", "r²SCAN": 1.5, "PBEsol": 1.56, "RPBE": 1.44}, {"member": "(114)[1-10] symmetric tilt boundary", "note": "For F as an interstitial, at the boundary: its lowest form also has Si of the clean cell over 0.7 Å from any site, as when the guest pushes an atom aside or takes its place. Its routes don't pass that form, so its barriers assume equilibrium between the forms, and leaving it may take more.", "r²SCAN": 2.02, "PBEsol": 1.83, "RPBE": 1.85}], "agreement": {"margin": 0.05, "all methods": {"on_each_member's_sign": {"agree": 4, "disagree": 0}, "on_each_pair's_order": {"agree": 6, "disagree": 0}}, "PBEsol against r²SCAN": {"on_each_member's_sign": {"agree": 4, "disagree": 0}, "on_each_pair's_order": {"agree": 6, "disagree": 0}, "mean_difference": -0.0725, "mean_absolute_difference_as_percent_of_the_mean_size": 10.0, "mean_absolute_difference_in_changes_between_members_as_percent_of_their_mean_size": 30.3}, "RPBE against r²SCAN": {"on_each_member's_sign": {"agree": 4, "disagree": 0}, "on_each_pair's_order": {"agree": 6, "disagree": 0}, "mean_difference": -0.113, "mean_absolute_difference_as_percent_of_the_mean_size": 8.2, "mean_absolute_difference_in_changes_between_members_as_percent_of_their_mean_size": 10.8}}}, {"quantity": "segregation energy of the lowest state, in eV (negative where it's bound)", "methods_and_checks": ["r²SCAN forms and saddles in the DFT code, from a learned potential's search, with the other methods as single points on those structures, scaled to their own lattices. They're at 0 K, with one defect in a small periodic cell. Each migration barrier counts from the lowest state in its own cell, so a boundary that binds the mover can have a higher one than the crystal and still carry more. A migration barrier leaves out the cost of forming the defect. Antisites weren't sought beside a guest, while one of the host's own defects stands for any small group that was found with that atom less or more. Too few measurements could be compared to pass or fail our migration barriers in conducting compounds. The mean error of r²SCAN was 1.56 eV for 3 loosely measured activation energies of guests in films of TiN (205% of their size, with all of ours too high). Such measurements disagree widely, and a film may have open gaps between its grains. The perfect crystal's energy, from which a segregation energy counts, is corrected to a cell of 432 sites, by a method's own change there, or else by that of r²SCAN (or RPBE, for RPBE+D4). In MoSi2 and WSi2 a defect's energy can converge slowly with the cell's size. So a weak binding's sign may differ at a lower coverage. "], "members": [{"member": "(103)[010] symmetric tilt boundary", "note": "For F as an interstitial, at the boundary: its lowest form also has Si of the clean cell over 0.7 Å from any site, as when the guest pushes an atom aside or takes its place.", "r²SCAN": -1.45, "PBEsol": -1.47, "RPBE": -1.4}, {"member": "(211) twin boundary", "note": "For F as an interstitial, at the boundary: its lowest form also has Si of the clean cell over 0.7 Å from any site, as when the guest pushes an atom aside or takes its place.", "r²SCAN": -2.89, "PBEsol": -2.96, "RPBE": -2.82}, {"member": "(112)[1-10] symmetric tilt boundary", "note": "For F as an interstitial, at the boundary: its lowest form also has Si of the clean cell over 0.7 Å from any site, as when the guest pushes an atom aside or takes its place. Its routes don't pass that form, so its barriers assume equilibrium between the forms, and leaving it may take more. For F as an interstitial, at the boundary: the final single point at its highest point along [11-1] is magnetic, which lowers it by 0.07 eV in r²SCAN, and it wasn't relaxed in that state.", "r²SCAN": -3.07, "PBEsol": -3.22, "RPBE": -3.01}, {"member": "(114)[1-10] symmetric tilt boundary", "note": "For F as an interstitial, at the boundary: its lowest form also has Si of the clean cell over 0.7 Å from any site, as when the guest pushes an atom aside or takes its place. Its routes don't pass that form, so its barriers assume equilibrium between the forms, and leaving it may take more.", "r²SCAN": -3.27, "PBEsol": -3.26, "RPBE": -3.23}], "agreement": {"margin": 0.05, "all methods": {"on_each_member's_sign": {"agree": 4, "disagree": 0}, "on_each_pair's_order": {"agree": 5, "disagree": 0, "too_close_to_tell": 1}}, "PBEsol against r²SCAN": {"on_each_member's_sign": {"agree": 4, "disagree": 0}, "on_each_pair's_order": {"agree": 5, "disagree": 0, "too_close_to_tell": 1}, "mean_difference": -0.0575, "mean_absolute_difference_as_percent_of_the_mean_size": 2.3, "mean_absolute_difference_in_changes_between_members_as_percent_of_their_mean_size": 9.4}, "RPBE against r²SCAN": {"on_each_member's_sign": {"agree": 4, "disagree": 0}, "on_each_pair's_order": {"agree": 6, "disagree": 0}, "mean_difference": 0.055, "mean_absolute_difference_as_percent_of_the_mean_size": 2.1, "mean_absolute_difference_in_changes_between_members_as_percent_of_their_mean_size": 1.8}}}, {"quantity": "migration barrier in the easiest direction less the perfect crystal's, in eV", "methods_and_checks": ["r²SCAN forms and saddles in the DFT code, from a learned potential's search, with the other methods as single points on those structures, scaled to their own lattices. They're at 0 K, with one defect in a small periodic cell. Each migration barrier counts from the lowest state in its own cell, so a boundary that binds the mover can have a higher one than the crystal and still carry more. A migration barrier leaves out the cost of forming the defect. Antisites weren't sought beside a guest, while one of the host's own defects stands for any small group that was found with that atom less or more. Too few measurements could be compared to pass or fail our migration barriers in conducting compounds. The mean error of r²SCAN was 1.56 eV for 3 loosely measured activation energies of guests in films of TiN (205% of their size, with all of ours too high). Such measurements disagree widely, and a film may have open gaps between its grains."], "members": [{"member": "(103)[010] symmetric tilt boundary", "note": "For F as an interstitial, at the boundary: its lowest form also has Si of the clean cell over 0.7 Å from any site, as when the guest pushes an atom aside or takes its place.", "r²SCAN": 0.42, "PBEsol": 0.42, "RPBE": 0.44}, {"member": "(211) twin boundary", "note": "For F as an interstitial, at the boundary: its lowest form also has Si of the clean cell over 0.7 Å from any site, as when the guest pushes an atom aside or takes its place.", "r²SCAN": 0.64, "PBEsol": 0.94, "RPBE": 0.74}, {"member": "(112)[1-10] symmetric tilt boundary", "note": "For F as an interstitial, at the boundary: its lowest form also has Si of the clean cell over 0.7 Å from any site, as when the guest pushes an atom aside or takes its place. Its routes don't pass that form, so its barriers assume equilibrium between the forms, and leaving it may take more. For F as an interstitial, at the boundary: the final single point at its highest point along [11-1] is magnetic, which lowers it by 0.07 eV in r²SCAN, and it wasn't relaxed in that state.", "r²SCAN": 1.04, "PBEsol": 1.32, "RPBE": 1.15}, {"member": "(114)[1-10] symmetric tilt boundary", "note": "For F as an interstitial, at the boundary: its lowest form also has Si of the clean cell over 0.7 Å from any site, as when the guest pushes an atom aside or takes its place. Its routes don't pass that form, so its barriers assume equilibrium between the forms, and leaving it may take more.", "r²SCAN": 1.55, "PBEsol": 1.59, "RPBE": 1.56}], "agreement": {"margin": 0.05, "all methods": {"on_each_member's_sign": {"agree": 4, "disagree": 0}, "on_each_pair's_order": {"agree": 6, "disagree": 0}}, "PBEsol against r²SCAN": {"on_each_member's_sign": {"agree": 4, "disagree": 0}, "on_each_pair's_order": {"agree": 6, "disagree": 0}, "mean_difference": 0.155, "mean_absolute_difference_as_percent_of_the_mean_size": 17.0, "mean_absolute_difference_in_changes_between_members_as_percent_of_their_mean_size": 30.1}, "RPBE against r²SCAN": {"on_each_member's_sign": {"agree": 4, "disagree": 0}, "on_each_pair's_order": {"agree": 6, "disagree": 0}, "mean_difference": 0.06, "mean_absolute_difference_as_percent_of_the_mean_size": 6.6, "mean_absolute_difference_in_changes_between_members_as_percent_of_their_mean_size": 10.0}}}, {"quantity": "activation energy of that mover's dilute flux in the easiest direction less the perfect crystal's, in eV (with the segregation energy counted)", "methods_and_checks": ["r²SCAN forms and saddles in the DFT code, from a learned potential's search, with the other methods as single points on those structures, scaled to their own lattices. They're at 0 K, with one defect in a small periodic cell. Each migration barrier counts from the lowest state in its own cell, so a boundary that binds the mover can have a higher one than the crystal and still carry more. A migration barrier leaves out the cost of forming the defect. Antisites weren't sought beside a guest, while one of the host's own defects stands for any small group that was found with that atom less or more. Too few measurements could be compared to pass or fail our migration barriers in conducting compounds. The mean error of r²SCAN was 1.56 eV for 3 loosely measured activation energies of guests in films of TiN (205% of their size, with all of ours too high). Such measurements disagree widely, and a film may have open gaps between its grains. The perfect crystal's energy, from which a segregation energy counts, is corrected to a cell of 432 sites, by a method's own change there, or else by that of r²SCAN (or RPBE, for RPBE+D4). In MoSi2 and WSi2 a defect's energy can converge slowly with the cell's size. So a weak binding's sign may differ at a lower coverage. "], "members": [{"member": "(103)[010] symmetric tilt boundary", "note": "For F as an interstitial, at the boundary: its lowest form also has Si of the clean cell over 0.7 Å from any site, as when the guest pushes an atom aside or takes its place.", "r²SCAN": -1.03, "PBEsol": -1.04, "RPBE": -0.96}, {"member": "(211) twin boundary", "note": "For F as an interstitial, at the boundary: its lowest form also has Si of the clean cell over 0.7 Å from any site, as when the guest pushes an atom aside or takes its place.", "r²SCAN": -2.25, "PBEsol": -2.03, "RPBE": -2.08}, {"member": "(112)[1-10] symmetric tilt boundary", "note": "For F as an interstitial, at the boundary: its lowest form also has Si of the clean cell over 0.7 Å from any site, as when the guest pushes an atom aside or takes its place. Its routes don't pass that form, so its barriers assume equilibrium between the forms, and leaving it may take more. For F as an interstitial, at the boundary: the final single point at its highest point along [11-1] is magnetic, which lowers it by 0.07 eV in r²SCAN, and it wasn't relaxed in that state.", "r²SCAN": -2.04, "PBEsol": -1.89, "RPBE": -1.86}, {"member": "(114)[1-10] symmetric tilt boundary", "note": "For F as an interstitial, at the boundary: its lowest form also has Si of the clean cell over 0.7 Å from any site, as when the guest pushes an atom aside or takes its place. Its routes don't pass that form, so its barriers assume equilibrium between the forms, and leaving it may take more.", "r²SCAN": -1.72, "PBEsol": -1.67, "RPBE": -1.67}], "agreement": {"margin": 0.05, "all methods": {"on_each_member's_sign": {"agree": 4, "disagree": 0}, "on_each_pair's_order": {"agree": 6, "disagree": 0}}, "PBEsol against r²SCAN": {"on_each_member's_sign": {"agree": 4, "disagree": 0}, "on_each_pair's_order": {"agree": 6, "disagree": 0}, "mean_difference": 0.103, "mean_absolute_difference_as_percent_of_the_mean_size": 6.1, "mean_absolute_difference_in_changes_between_members_as_percent_of_their_mean_size": 19.8}, "RPBE against r²SCAN": {"on_each_member's_sign": {"agree": 4, "disagree": 0}, "on_each_pair's_order": {"agree": 6, "disagree": 0}, "mean_difference": 0.117, "mean_absolute_difference_as_percent_of_the_mean_size": 6.7, "mean_absolute_difference_in_changes_between_members_as_percent_of_their_mean_size": 12.3}}}]}